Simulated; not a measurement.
{"series": "P at the Σ7 (321)[-111] symmetric tilt boundary of bcc metals", "what_changes": "the host", "about": "These values are gathered from the members' own records, and the series may have further members that aren't given here. A pair of members is compared in the methods that have both. The methods disagree on it if two put it in opposite orders, each by more than any stated margin, and it's otherwise too close to tell if one is within that margin. Signs are counted likewise. A percentage is null where the mean size is within the margin. Agreement between methods doesn't show that they're right.", "quantities": [{"quantity": "segregation energy, in eV: the guest's lowest form at the boundary less its lowest in the bulk, so negative where it's bound", "methods_and_checks": ["r²SCAN relaxations, from a learned potential's search, with the other methods as single points on those structures, scaled to their own lattices. They're at 0 K, with one guest in a small periodic cell. In our tests on 14 cases in metals, twice the area moved the lowest segregation energy by 0.04 eV on average (6% of the mean size, and at most 0.20 eV), and the change in the work of separation by 0.05 eV on average (5% of the mean size, and at most 0.39 eV). Harder searches on other potentials found a form over 0.05 eV lower, in the bulk or at the boundary, in none of 40 random cases, and on the faces in 1 of 40. This sort missed its lab check, of segregation energies in metals. Differences between guests' enthalpies in one metal were off by 0.43 eV, or 139% of their measured size. The median of three of our higher-energy boundaries stood for a polycrystal. Ours is the lowest site's energy at 0 K, while a measurement is made hot, and averages over many sites."], "members": [{"member": "Mo", "r²SCAN": -1.67, "PBEsol": -1.55, "RPBE": -1.52}, {"member": "W", "r²SCAN": -2.62, "PBEsol": -2.24, "RPBE": -2.33}], "agreement": {"margin": 0.05, "all methods": {"on_each_member's_sign": {"agree": 2, "disagree": 0}, "on_each_pair's_order": {"agree": 1, "disagree": 0}}, "PBEsol against r²SCAN": {"on_each_member's_sign": {"agree": 2, "disagree": 0}, "on_each_pair's_order": {"agree": 1, "disagree": 0}, "mean_difference": 0.25, "mean_absolute_difference_as_percent_of_the_mean_size": 11.7, "mean_absolute_difference_in_changes_between_members_as_percent_of_their_mean_size": 27.4}, "RPBE against r²SCAN": {"on_each_member's_sign": {"agree": 2, "disagree": 0}, "on_each_pair's_order": {"agree": 1, "disagree": 0}, "mean_difference": 0.22, "mean_absolute_difference_as_percent_of_the_mean_size": 10.3, "mean_absolute_difference_in_changes_between_members_as_percent_of_their_mean_size": 14.7}}}, {"quantity": "change in the ideal work of separation, in eV for each guest, when the boundary is parted into two free faces, with the guest in its lowest form on or just under either face", "methods_and_checks": ["r²SCAN relaxations, from a learned potential's search, with the other methods as single points on those structures, scaled to their own lattices. They're at 0 K, with one guest in a small periodic cell. In our tests on 14 cases in metals, twice the area moved the lowest segregation energy by 0.04 eV on average (6% of the mean size, and at most 0.20 eV), and the change in the work of separation by 0.05 eV on average (5% of the mean size, and at most 0.39 eV). Harder searches on other potentials found a form over 0.05 eV lower, in the bulk or at the boundary, in none of 40 random cases, and on the faces in 1 of 40. This sort passed its lab check, of the sign of a guest's effect on cohesion in metals. Most of those measurements are loose, and the size of the change is unchecked."], "members": [{"member": "Mo", "r²SCAN": -1.11, "PBEsol": -0.95, "RPBE": -1.04}, {"member": "W", "r²SCAN": -1.4, "PBEsol": -1.26, "RPBE": -1.33}], "agreement": {"margin": 0.05, "all methods": {"on_each_member's_sign": {"agree": 2, "disagree": 0}, "on_each_pair's_order": {"agree": 1, "disagree": 0}}, "PBEsol against r²SCAN": {"on_each_member's_sign": {"agree": 2, "disagree": 0}, "on_each_pair's_order": {"agree": 1, "disagree": 0}, "mean_difference": 0.15, "mean_absolute_difference_as_percent_of_the_mean_size": 12.0, "mean_absolute_difference_in_changes_between_members_as_percent_of_their_mean_size": 6.9}, "RPBE against r²SCAN": {"on_each_member's_sign": {"agree": 2, "disagree": 0}, "on_each_pair's_order": {"agree": 1, "disagree": 0}, "mean_difference": 0.07, "mean_absolute_difference_as_percent_of_the_mean_size": 5.6, "mean_absolute_difference_in_changes_between_members_as_percent_of_their_mean_size": 0.0}}}]}